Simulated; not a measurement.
{"formula": "V6InGe", "space_group": "Pm-3", "property": "magnetic ordering temperature, exchange couplings and magnons", "method": {"name": "r²SCAN linear response, with a classical Monte Carlo", "program": "The DFT code and UppASD 6.0.2"}, "notes": ["The spins are turned slightly, with all the electrons free to relax, and the energy is mapped on E = −Σ J e·e over pairs of unit vectors, so a positive J favours parallel spins.", "The response is on a k-mesh of 686 points, with 92 empty bands and a smearing of 0.1 eV.", "The model leaves out anisotropy, which can hold a collinear order against a small gain.", "The Curie–Weiss temperature is much rougher than an ordering temperature, and can have the wrong sign where couplings compete.", "A coupling's neighbours are the number of such pairs that an atom of its first site has, on average.", "The remaining notes are on the crystal's structure and ground state.", "r²SCAN can give a metal moments that are too large, or that the real one lacks, and can choose the wrong order."], "caution": "Some of these results are doubtful; see the notes after them.", "structure": {"cell": {"a": 4.916}, "sites": [["V", "6f", 0.258, 0, 0.5], ["In", "1a", 0, 0, 0], ["Ge", "1b", 0.5, 0.5, 0.5]], "relaxed_in": "r²SCAN", "starting_structure": "a guess, made by putting other elements into another crystal's structure, and relaxing or resizing it with learned potentials"}, "values": {"neel_temperature_K": null, "mean_field_temperature_K": null, "curie_weiss_temperature_K": -1110, "model_keeps_the_order": false, "magnon_bandwidth_meV": null, "mean_spins_with_what_they_induce_μB": {"V": 1.63}, "chief_couplings": [{"pair": "V–V", "distance_Å": 2.38, "neighbours": 1, "spins": "opposed", "J_meV": -112.4}, {"pair": "V–V", "distance_Å": 2.54, "neighbours": 1, "spins": "opposed", "J_meV": -73.2}, {"pair": "V–V", "distance_Å": 3.01, "neighbours": 8, "spins": "half opposed", "J_meV": {"from": -39.6, "to": -12.3}}, {"pair": "V–V", "distance_Å": 4.56, "neighbours": 2, "spins": "parallel", "J_meV": 5.8}, {"pair": "V–V", "distance_Å": 4.56, "neighbours": 2, "spins": "opposed", "J_meV": 3.8}, {"pair": "V–V", "distance_Å": 4.56, "neighbours": 4, "spins": "half opposed", "J_meV": 0.7}, {"pair": "V–V", "distance_Å": 4.64, "neighbours": 2, "spins": "parallel", "J_meV": 7.5}, {"pair": "V–V", "distance_Å": 4.64, "neighbours": 2, "spins": "opposed", "J_meV": 5.0}, {"pair": "V–V", "distance_Å": 4.64, "neighbours": 4, "spins": "half opposed", "J_meV": 1.6}, {"pair": "V–V", "distance_Å": 4.92, "neighbours": 2, "spins": "parallel", "J_meV": 11.5}, {"pair": "V–V", "distance_Å": 4.92, "neighbours": 4, "spins": "parallel", "J_meV": 0.0}]}, "ground_state": {"method": "r²SCAN", "program": "dft", "energy_above_hull_meV_per_atom": 67, "magnetic_order": "antiferromagnetic"}, "notes_on_the_results": {"notes": ["With all its spins parallel, the crystal lies 39 meV per spin above this order in r²SCAN, which is far less than in the model. So its spins don't follow the model, and none of these values can be relied on.", "In this calculation it is a metal.", "All of one atom's couplings add up to: V +282 meV. In such a sum each counts as positive where it favours this order. The model fades them out between 7 and 14 Å, and each sum is of the faded ones, though the chief couplings are given whole. Pairs that the crystal's symmetry relates have different couplings in this order, which no Heisenberg model on a rigid lattice would give. One cause may be that the order strains the cell, so that the pairs' lengths differ from those listed by up to 0.09 Å. The couplings are therefore averaged for all but the magnons, and then add up to: V +207 meV. In the model, parallel spins lie 248 meV per spin above this order, with the structure held.", "Cooled in UppASD, the model ends in another collinear order, 5.4 meV per spin below this order. That gain is 5.0% of the cooled state's energy. In that state the V–V pairs at 3.01 Å that are opposed in this order have a mean cosine of 0.00, and the V–V pairs at 3.01 Å that are parallel in this order have a mean cosine of 0.00.", "In a classical Monte Carlo (UppASD) the cooled state orders at 217 K, against 844 K in mean field. Since that state isn't the collinear order that was calculated, neither of its temperatures is given as a value. Couplings from small turns may not hold so far from the calculated order, so they suggest only that turning some spins would lower it.", "The remaining notes are on the crystal's structure and ground state.", "In its magnetic order, a distortion strains the crystal by up to 0.5% and shifts atoms by up to 0.05 Å, which is averaged out in the structure that is given."]}, "run_times": {"this_property": ["r²SCAN single point (8 atoms, 128 k-points, spin-polarised, light settings): 14 s on 4 vCPUs (Intel Xeon).", "r²SCAN single point with exchange couplings (8 atoms, 686 k-points, spin-polarised): 64 min on 16 vCPUs (Intel Xeon).", "UppASD, classical Heisenberg Monte Carlo temperature scan with the model's ground state and spin waves (6 spins and 1,734 couplings per cell, supercells of some thousands of spins): 74 s on 16 vCPUs (AMD EPYC).", "Together these used 17 vCPU-hours."]}}